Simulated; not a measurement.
{"formula": "CsRhF6", "space_group": "R-3", "property": "magnetic ground state among collinear orders", "method": {"name": "r²SCAN", "program": "dft", "known_error": "On insulators without a U in our tests, it told rightly whether a magnet has a net moment or is an antiferromagnet in 124 of 135, missed measured ordered moments by 0.4 μB on average, and gave an order to 9 of 22 that really have none. Its competing phases and elements may have used any of our builds. Put on one zero, their energies agreed within 0.13 meV per atom in nine of ten, but about one magnetic run in fifty ended in another state."}, "notes": ["The moments are spins alone, and a site's is that within a sphere whose radius is about 0.4 of its atom's shortest bond. That holds only a third to three quarters of a 4d or 5d ion's spin."], "caution": "Some of these results are doubtful; see the notes after them.", "values": {"magnetic_order": "antiferromagnetic", "kind_of_order_is_decided_in_this_method": true, "net_moment_μB_per_formula_unit": 0.0, "site_moments_μB": {"Rh": [1.01, -1.01], "F": [0.12, -0.12, 0.08, -0.08]}, "list_of_orders": [{"order": "spins opposed in all of the Rh–Rh pairs at 5.22 Å", "energy_meV_per_magnetic_atom": -2.3}, {"order": "the ground state's order (spins opposed in 2/3 of the Rh–Rh pairs at 5.22 Å)", "energy_meV_per_magnetic_atom": -1.6}, {"order": "spins opposed in half of the Rh–Rh pairs at 5.22 Å", "energy_meV_per_magnetic_atom": -1.1}, {"order": "spins opposed in 1/3 of the Rh–Rh pairs at 5.22 Å", "energy_meV_per_magnetic_atom": -0.8}, {"order": "parallel spins", "energy_meV_per_magnetic_atom": 0}]}, "structure": {"cell": {"a": 7.808, "c": 7.922}, "sites": [["Cs", "3a", 0, 0, 0], ["Rh", "3b", 0, 0, 0.5], ["F", "18f", 0.0466, 0.2144, 0.6364]], "relaxed_in": "r²SCAN", "starting_structure": "a guess, made by putting other elements into another crystal's structure, and relaxing or resizing it with learned potentials"}, "ground_state": {"method": "r²SCAN", "program": "dft", "energy_above_hull_meV_per_atom": 0}, "notes_on_the_results": {"notes": ["By their coarse meshes of k-points, the list's energies can be several meV off.", "Spins are opposed in 2/3 of the Rh–Rh pairs at 5.22 Å and in 2/3 at 6.94 Å. The spins form alternating (110) layers, 3.9 Å apart.", "This is the lowest state found from six collinear starts. The list's distances and energies, per Rh, are from rougher runs with fewer k-points, on the structure to which parallel spins first relaxed. With the two compared states relaxed and with the full k-points, this state lies 1.8 meV per Rh below parallel spins. The order that is lowest in the list ends 4.6 meV per Rh above this one. It seems to lack the change of structure that this one has. So that difference may be no coupling of the spins, and the pattern of the opposed spins is in doubt. The list leaves out the state without moments, which lies at +621.", "Parallel spins gain 5.1 meV per Rh by a distortion that changes the crystal's symmetry, to which an opposed order led, and the comparison allows for that.", "In its magnetic order, a distortion strains the crystal by up to 1.4% and shifts atoms by up to 0.05 Å, which is averaged out in the structure that is given.", "Without a U, the gap in r²SCAN of a compound with moments on an open d shell can be several times too narrow.", "The ground state leaves out spin–orbit coupling, which is strong on Rh, and can change or remove the moments, and with them the order and any gap."]}}